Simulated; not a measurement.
{"property": "how strain changes a point defect's energies", "host": "zinc-blende GaAs", "formula": "GaAs", "defect": "Si on a site of As paired with an interstitial Li", "symbol": "Si_As–Li_i", "method": "Plane-wave PAW DFT, in a supercell of 256 sites with one k-point away from Γ, Gaussian smearing of 0.01 eV and no symmetry, at 0 K and without vibrations, dispersion or spin–orbit coupling. Each charge starts from its own lowest site, structure and spin, which a search of many sites, rebonded shapes and random moves had found in r²SCAN and HSE06, without strain and with an older build. HSE06 relaxed the atoms to 0.005 eV/Å without strain, and to 0.01 at each strain of the series. DD-r²SCAN and r²SCAN each moved the atoms again, without strain. Each method has its own lattice and elastic constants, and its cutoff's middle is 390 eV in HSE06, 450 eV in DD-r²SCAN and 450 eV in r²SCAN. DD-r²SCAN is a dielectric-dependent global hybrid on r²SCAN, whose 8.6% of exact exchange is the inverse of r²SCAN's optical permittivity. G₀W₀ gives only the slope of the host's gap, on r²SCAN's orbitals and lattice and among 6×6×6 k-points, and warned that its gap or screening isn't converged. Each relaxed cell was searched for lower electronic states. A strained one starts from the unstrained structure and magnetic order, so another form may come lower under strain. Dipoles come from the stress less the perfect supercell's, averaged over the defect's own symmetry.", "known_error": "Against measurements, and as a share of their mean size, HSE06 missed the volumes of 12 dopants in Si, Ge, GaAs and diamond by 20% on average, the pressure shifts of 16 levels in Si, Ge, GaAs and InP by 19%, and the traceless dipoles of 6 defects in Si and diamond by 26%, with every clear sign right. Most of those levels' shifts are largely the band's own. No other host was checked, and so no oxide or nitride.", "definitions": "Strain and stress are positive in tension. The conventional cell's a lies along x and its b in the plane of x and y, and tensors are listed as xx, yy, zz, yz, xz and xy. The elastic dipole is minus the formation energy's slope in the strain, with the atoms' chemical potentials fixed. The relaxation volume is that energy's slope in the pressure, where 1 Å³ is 6.24 meV/GPa. It's the crystal's change of volume at a fixed number of sites. An atom's listed neighbours are only its nearest, and may leave out bonds that are over about a tenth longer. Under biaxial strain the crystal is a film on the named plane with a free face, and under uniaxial stress a bar along the named direction with free sides, both by linear elasticity. Slopes are for the printed orientation under each equivalent plane or direction. The series takes at each sign the one that lowers the energy most, as if the defect could turn.", "notes": [], "host_crystal": {"space_group": "F-43m", "a_b_c_Å": {"HSE06": [5.684, 5.684, 5.684], "DD-r²SCAN": [5.658, 5.658, 5.658], "r²SCAN": [5.668, 5.668, 5.668]}, "volume_per_atom_Å3": {"HSE06": 22.95, "DD-r²SCAN": 22.64, "r²SCAN": 22.76}, "bulk_modulus_GPa": {"HSE06": 72, "DD-r²SCAN": 75, "r²SCAN": 72}, "elastic_constants_in_HSE06_GPa": {"C11": 117, "C12": 50, "C44": 60}, "band_gap_eV": {"HSE06": 1.28, "DD-r²SCAN": 1.4, "r²SCAN": 0.96}, "gap_under_pressure_meV_per_GPa": {"HSE06": 117.0, "DD-r²SCAN": 113.9, "r²SCAN": 110.7, "G₀W₀": 123.9}}, "states": [{"charge": 0, "net_spin_μB": 0, "structure_in_HSE06": {"point_group_within_0.04_Å": "3m", "in_words": "One Si has 4 Ga at 2.39 to 2.42 Å and 1 Li at 2.47 Å, and lies on a site of As, which in the perfect crystal has 4 neighbours at a mean 2.46 Å. One Li lies between the sites, with 1 Si at 2.47 Å, 3 As at 2.52 Å and 6 Ga at 2.81 to 2.91 Å.", "nearest_atoms_Å": ["Si -0.71 -0.71 0.71", "Li 0.71 0.71 -0.71", "Ga -2.09 -2.09 2.09", "Ga 0.69 -2.10 -0.69", "Ga -2.10 0.69 -0.69", "Ga 0.69 0.69 2.10", "As 2.19 -0.71 -2.19", "As -0.71 2.19 -2.19", "As 2.19 2.19 0.71", "Ga 3.62 0.75 -0.75", "Ga 0.75 3.62 -0.75", "Ga 0.75 0.75 -3.62"]}, "Bader_charges_and_volumes_in_HSE06": "Si -0.49 e and 24.8 Å³; Li +0.86 e and 3.3 Å³; the perfect host's As -0.82 e and 29.4 Å³; the perfect host's Ga +0.82 e and 16.5 Å³", "elastic_dipole_eV": {"HSE06": [2.8, 2.8, 2.8, -0.2, -0.2, 0.2], "DD-r²SCAN": [3.0, 3.0, 3.0, -0.2, -0.2, 0.2], "r²SCAN": [2.9, 2.9, 2.9, -0.2, -0.2, 0.2]}, "relaxation_volume_Å3": {"HSE06": 6.2, "DD-r²SCAN": 6.4, "r²SCAN": 6.3}, "slopes_of_the_formation_energy": {"meV_per_%_of_biaxial_strain": {"(0 0 1), (0 1 0), (1 0 0)": {"HSE06": -32, "DD-r²SCAN": -34, "r²SCAN": -33}}, "meV_per_%_of_strain_under_uniaxial_stress": {"[1 1 0], [1 0 -1], [0 1 -1]": {"HSE06": -18, "DD-r²SCAN": -19, "r²SCAN": -18}, "[1 -1 0], [0 1 1], [1 0 1]": {"HSE06": -14, "DD-r²SCAN": -14, "r²SCAN": -14}}}}], "agreement_of_the_methods": "Each of the defect's volumes and slopes has 3 methods. Of the 4 that aren't close to zero, they agree on every sign, and their range is a median 6% of the largest size.", "series_in_HSE06": {"hydrostatic_pressure": {"volume_change_%": [-1.5, 0.0, 1.5], "pressure_GPa": [1.12, 0.0, -1.04], "band_gap_eV": [1.413, 1.285, 1.158], "charge_0": {"change_in_formation_energy_meV": [42, 0, -41], "mean_distance_from_Si_to_its_4_nearest_Ga_Å": [2.403, 2.414, 2.426], "mean_distance_from_Li_to_its_1_nearest_Si_Å": [2.459, 2.471, 2.482]}}, "biaxial_strain_on_(0 0 1)_unless_another_is_named": {"strain_%": [-2.0, -1.0, 0.0, 1.0, 2.0], "stress_GPa": [-2.67, -1.29, 0.0, 1.2, 2.32], "volume_change_per_unit_strain": 1.15, "band_gap_eV": [1.392, 1.342, 1.285, 1.114, 0.947], "charge_0": {"change_in_formation_energy_meV": [70, 34, 0, -31, -58], "mean_distance_from_Si_to_its_4_nearest_Ga_Å": [2.398, 2.406, 2.414, 2.423, 2.432], "mean_distance_from_Li_to_its_1_nearest_Si_Å": [2.453, 2.462, 2.471, 2.48, 2.489]}}, "uniaxial_stress_along_[1 1 0]_unless_another_is_named": {"strain_%": [-1.0, 0.0, 1.0], "stress_GPa": [-1.25, 0.0, 1.19], "volume_change_per_unit_strain": 0.56, "band_gap_eV": [1.27, 1.285, 1.2], "charge_0": {"direction": ["[1 -1 0]", null, "[1 1 0]"], "change_in_formation_energy_meV": [14, 0, -17], "mean_distance_from_Si_to_its_4_nearest_Ga_Å": [2.41, 2.414, 2.419], "mean_distance_from_Li_to_its_1_nearest_Si_Å": [2.468, 2.471, 2.477]}}}, "run_times": ["HSE06 relaxation and search for lower states of the perfect supercell, in the DFT code (256 atoms): 90 s on one H200.", "HSE06 relaxation and search for lower states, in the DFT code (257 atoms): 104 s on one H100.", "HSE06 relaxations and searches for lower states under strain of the perfect supercell, in the DFT code, 4 runs (256 atoms): 169 to 311 s each on one H200.", "HSE06 relaxations and searches for lower states under strain, in the DFT code (257 atoms): 710 s on one H100.", "DD-r²SCAN relaxation and search for lower states of the perfect supercell, in the DFT code (256 atoms): 122 s on one H200.", "DD-r²SCAN relaxation and search for lower states, in the DFT code (257 atoms): 132 s on one H100.", "r²SCAN relaxation and search for lower states of the perfect supercell, in the DFT code (256 atoms): 281 s on 32 vCPUs (AMD EPYC).", "r²SCAN relaxation and search for lower states, in the DFT code (257 atoms): 504 s on 32 vCPUs (AMD EPYC 9755)."]}